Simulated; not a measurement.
{"reaction": "WCl5 + CH3CH(CH3)OH → W(CH3CH(CH3)O)Cl4 + HCl", "what": "Protolysis in the gas: the CH3CH(CH3)O of CH3CH(CH3)OH takes the place of Cl on W, and that leaves with its H.", "abbreviations": {"CH3CH(CH3)O": "isopropoxide"}, "about": "One reaction of two uncharged molecules in the gas. The first is a precursor for atomic layer or chemical vapour deposition, a fragment of one or the product of its earlier exchanges, and the other a co-reactant, etchant, by-product or radical that it may meet. Such reactions run where doses overlap, and are only analogues of those on a surface. The reaction was listed by rule, so the same pair may react faster in another way, and its molecules may never have been made. Each is taken as a monomer, though some, such as BH3 and many of Al's, dimerise. Formulas show which atoms are joined, and no multiple bonds.", "method": {"program": "PySCF 2.15.1, in Gaussian basis sets with density fitting. Elements beyond Kr have scalar-relativistic core potentials, and lighter ones no relativity.", "search": "The learned potential OrbMol-v2 searched each molecule's shapes, conformers and spins. It sought the path from random guesses with the bonds half made, and by drawing the free molecules together, and followed each saddle down on both sides. Isomers of one complex are taken to interconvert freely.", "structures": "The lowest few forms of each molecule and the lowest path's saddles were relaxed in ωB97X-D3(BJ), in def2-TZVP with def2-SVP on C and H. So were that path's intermediates, and the reactants' complex and the deepest one where the potential binds them by over 34 kJ/mol, in one whole spin. That functional also gave the harmonic vibrations (by finite differences), the dipoles, the Mayer bond orders and the Hirshfeld charges, whose free atoms are spherical, spin-restricted Hartree–Fock ones.", "energies": "Single points on those structures in def2-TZVPD, with no counterpoise correction. ωB97M-V is the main method, and each molecule has the spin that is lowest in it. Open shells are unrestricted, and so is a singlet saddle, pair's complex or molecule with a partly filled d shell, where ωB97X-D3(BJ) finds that lower. Those states were tested for stability only in that functional, from which the others start. The d⁰ molecules of Cr, Ru and Os were tested too, unless a doubt says otherwise, but are taken as open shells only where all four functionals prefer that by 8 kJ/mol or more, since exact exchange favours it. Other singlet molecules are restricted and untested. r²SCAN has no exact exchange, and usually puts barriers too low. Spin–orbit coupling is left out, but for the levels of free O, OH and halogen atoms, which are from separate first-order PBE0 runs in our DFT code.", "thermal_terms": "Ideal gases at 1 bar, of rigid rotors with unscaled harmonic vibrations, each in one conformer. The entropy of modes under about 100 cm⁻¹ is damped by Grimme's formula. All the methods share these terms.", "rates": "Transition-state theory from the free reactants over each saddle, with Eckart's tunnelling. That is in series with their meeting, as hard spheres 5 Å across, and with the products' parting, by detailed balance with such a meeting (or for a single product, with its falling apart at kT/h). They're forward rates, in the limit of high pressure, with any complex in a steady state. An error of 10 kJ/mol changes one eightfold at 300 °C. The shared entropies' error can be tenfold too, and isn't in the spread."}, "known_errors": ["Against measurements on small molecules, ωB97M-V missed three of our five marks. Its reaction enthalpies are off by 7 kJ/mol on average (8%) in 27 cases with no transition metal, which passed, and by 20 (24%) in 14 with one, which missed. Its 16 rates of abstraction are off threefold on average, which passed. Its 12 other rates are off twentyfold, and their changes between like cases by 106%, which missed. The worst are its only two of transition metals: Ti(NMe2)4 with NH3 is ten million times too slow, for no known reason, and Fe(CO)4 with H2, which changes spin, 20,000 times too fast. Its 20 activation energies are off by 7 kJ/mol (42%), which missed. In that order CCSD(T), which lacks that Ti case, is off by 6%, 16%, elevenfold, eightfold and 21%. Four more cases have no calculated rate. Nearly all the rates are of silanes and germanes, and none is of Mo, W, Ru, Rh or Ir, nor of an exchange between centres, a silylation, an addition to an oxo or a transfer of O.", "In 47 random cases with a rate, most of them small, a separate search from other random starts gave one over ten times higher in 1 (2%), by 300,000 times, and over ten times lower in 2.", "DFT refines only the potential's lowest saddle for a stage, unless that fails. "], "molecules": {"WCl5": {"spin": "doublet", "reacting_bonds": ["W–Cl 2.30 Å, order 1.10"], "charges_e": ["W +0.51"], "dipole_D": 0.77, "symmetry_number": 6}, "CH3CH(CH3)OH": {"spin": "singlet", "reacting_bonds": ["H–O 0.96 Å, order 0.98"], "dipole_D": 1.7, "symmetry_number": 1}, "W(CH3CH(CH3)O)Cl4": {"spin": "doublet", "reacting_bonds": ["W–O 1.78 Å, order 1.34"], "charges_e": ["W +0.57"], "dipole_D": 5.23, "symmetry_number": 1}, "HCl": {"spin": "singlet", "reacting_bonds": ["H–Cl 1.28 Å, order 0.99"], "dipole_D": 1.26, "symmetry_number": 1}}, "reaction_enthalpy_at_298_K_kJ_mol": {"ωB97M-V": -60.8, "PW6B95-D3(BJ)": -51.3, "PBE0-D3(BJ)": -50.0, "r²SCAN-D4": -52.3, "range": "10.8 kJ/mol, 20% of their mean size", "signs": "agree"}, "of_which_zero_point_kJ_mol": -10.2, "reaction_entropy_at_298_K_J_mol_K": -20.0, "ωB97M-V_reaction_free_energy_at_1_bar_kJ_mol": {"100 °C": -52.7, "200 °C": -49.8, "300 °C": -47.0, "400 °C": -44.2}, "paths": [{"whole_spin": "doublet", "tries": 176, "path": "The lowest found. A lower one may exist.", "stages": [{"saddle_between": "the reactants' complex and the products' complex, by descents on the potential, whose saddle is like this one", "imaginary_mode_cm-1": "910i", "enthalpy_over_the_free_reactants_at_298_K_kJ_mol": {"ωB97M-V": -22.4, "PW6B95-D3(BJ)": -16.4, "PBE0-D3(BJ)": -22.3, "r²SCAN-D4": -29.7, "range": "13.3 kJ/mol, 59% of their mean size", "signs": "agree"}, "of_which_zero_point_kJ_mol": -9.7, "entropy_at_298_K_J_mol_K": -179.1, "parting": ["W–Cl 2.61 Å, order 0.49", "H–O 1.34 Å, order 0.27"], "forming": ["W–O 1.94 Å, order 0.86", "H–Cl 1.45 Å, order 0.65"], "charge_on_the_first_reactants_atoms_e": -0.14, "spin_on_them": 1.0, "structure_Å": "W 0.00 0.00 0.00; Cl 1.62 0.41 -1.59; Cl 1.54 0.05 1.64; Cl -1.67 -0.30 1.59; Cl -1.83 0.50 -1.79; Cl -0.17 -2.14 -0.65; C -2.09 3.40 0.93; H -2.30 4.09 1.76; H -2.18 3.97 -0.01; H -2.85 2.61 0.95; C -0.70 2.82 1.08; H -0.65 2.23 2.01; C 0.42 3.84 1.04; H 1.40 3.33 1.11; H 0.33 4.53 1.88; H 0.39 4.41 0.10; O -0.48 1.88 -0.02; H -1.36 1.62 -1.00"}], "lowest_complexes_found": [{"what": "the reactants' complex", "enthalpy_over_the_free_reactants_at_298_K_kJ_mol": {"ωB97M-V": -93.2, "PW6B95-D3(BJ)": -88.2, "PBE0-D3(BJ)": -87.2, "r²SCAN-D4": -88.8, "range": "6.0 kJ/mol, 7% of their mean size", "signs": "agree"}, "entropy_at_298_K_J_mol_K": -165.5, "parting": ["W–Cl 2.33 Å, order 1.01", "H–O 0.97 Å, order 0.91"], "forming": ["W–O 2.17 Å, order 0.41", "H–Cl 2.65 Å, order 0.02"], "charge_on_the_first_reactants_atoms_e": -0.27, "spin_on_them": 0.98}]}], "rates": {"°C": [100, 200, 300, 400], "log10_rate_constant_cm3_per_molecule_and_s": {"ωB97M-V": [-12.7, -13.2, -13.5, -13.7], "PW6B95-D3(BJ)": [-13.5, -13.9, -14.1, -14.2], "PBE0-D3(BJ)": [-12.7, -13.2, -13.5, -13.7], "r²SCAN-D4": [-11.7, -12.4, -12.9, -13.2], "range": [1.8, 1.5, 1.2, 1.0]}, "ωB97M-V_log10_chance_per_collision": [-3.2, -3.8, -4.1, -4.3], "ωB97M-V_limited_at_300_°C_by": "a saddle", "ωB97M-V_tunnelling_factor_at_the_highest_saddle": [1.0, 1.0, 1.0, 1.0]}, "doubts": ["An open 5d shell has strong spin–orbit coupling, which is left out, and can move these energies by tens of kJ/mol.", "Some of these results are doubtful; see the notes after them."], "notes_on_the_results": {"doubts": ["Its highest saddle lies below the free reactants in electronic energy, where transition-state theory overstates the rate. No barrier was sought on the way into the complex before it."]}, "run_times": ["search over shapes, conformers and spins, with the learned potential OrbMol-v2, 4 runs (2 to 16 atoms): 10 to 54 s each on 4 vCPUs (AMD EPYC, Intel Xeon).", "ωB97X-D3(BJ) relaxations and vibrations, and single points in four functionals, in PySCF, 2 runs (6 to 16 atoms): 1,793 to 3,630 s each on 16 vCPUs (AMD EPYC).", "ωB97X-D3(BJ) relaxations and vibrations, and single points in four functionals, in PySCF, 2 runs (2 to 12 atoms): 8 to 201 s each on 4 vCPUs (AMD EPYC).", "search for a reaction's path, with the learned potential OrbMol-v2, 2 runs (18 atoms): 565 to 611 s each on 16 vCPUs (AMD EPYC).", "ωB97X-D3(BJ) saddle search and vibrations, and single points in four functionals, in PySCF (18 atoms): 3,277 s on 16 vCPUs (AMD EPYC).", "ωB97X-D3(BJ) relaxation of a complex, its vibrations, and single points in four functionals, in PySCF (18 atoms): 3,519 s on 16 vCPUs (AMD EPYC)."]}